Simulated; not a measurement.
{"material": "I-42m Cu₂HgSiTe₄(110) on Pna2₁ BiInO₃(010)", "family": "junctions of semiconductors and insulators", "design": {"substrate": "BiInO3", "film": "Cu2HgSiTe4", "fit": 1}, "method": "One abrupt interface between two stoichiometric slabs in vacuum, at 0 K, with the film strained to the substrate. Indices are on the axes of each space group's standard setting. Each crystal was relaxed beforehand in r²SCAN+rVV10 in VASP. The learned potential PET-MAD ranked its faces and endings, and with D3 chose the arrangement, and but for magnetic metals and some other magnets set the film's thinning and inner displacements and each slab's far face, which DFT holds as they are. r²SCAN+rVV10 in our DFT code (PAW, 480 eV, dipole correction) relaxed up to 6 Å on each side of the interface, and the same atoms of each slab alone, for up to three pairs of endings. The values are those of the pair with the highest work of separation less the cost of its two cuts, which is the potential's less what the bare slabs gain in DFT. Band edges are those of the unstrained bulk crystals in HSE06, plus any spin–orbit shift, lined up by the atoms' potentials in each slab's middle, and followed to the interface along any field there. The spin–orbit shifts of BiInO₃ and Cu₂HgSiTe₄ are HSE06's own, on that build. They're how far the whole zone's edges move, against the mean potential, when the coupling is turned on.", "check_against_measurements": {"summary": "The valence offsets were compared with published measurements on 103 pairs, whatever face was measured, and the conduction offsets on 40, many of them derived from measured gaps. They were 0.91 and 0.93 eV off (root mean square). Half of the valence offsets were within 0.38 eV, but 19 missed by over 1 eV, and the worst by 3.9 eV. Sorted afterwards, those with a face that is said to be made neutral by a partly filled plane, or with a warning of a field, did no better than predicting no change, and those with a gap of over 6 eV were about 1.2 eV off. The work and the dipole are unchecked. About a fifth of the library was added after this comparison: most of its magnets, ordered alloys and semimetals, every crystal of over 24 atoms, and those with Pr, Nd or a noble gas.", "properties": {"valence offset": {"bar": "missed, with a mean error in a change of 0.92 eV, against a bar of 0.35 and 1.76 for predicting no change", "least_change_taken_as_resolved": "0.95 eV"}, "conduction offset": {"bar": "missed, with a mean error in a change of 0.70 eV, against a bar of 0.35 and 1.42 for predicting no change", "least_change_taken_as_resolved": "0.95 eV"}}}, "known_limit": "Our DFT code often warns that a k-mesh, which is shifted off Γ, lacks the crystal's symmetry. For 107 bulk crystals with that warning, the HSE06 gaps were within 0.1 eV of VASP's. Its effect on the slabs is untested.", "warnings": ["Nothing tests how far the two crystals would react in time, or whether this interface could be grown. Other faces, endings or oxygen contents can give very different values."], "caution": "Some of these results are doubtful; see the notes after them.", "substrate": {"formula": "BiInO3", "space_group": "Pna2_1", "lattice_lengths_A": [5.972, 5.618, 8.322], "face": "(010)", "cells_in_the_ending": 1, "outer_planes_before_relaxing": "O₂, O at 0.5 Å, Bi₂In₂ at 1.1 Å, O₂ at 1.9 Å", "on_the_relaxed_bare_face": "each element's outermost atom lies at a depth of 0.0 Å for O, 0.7 Å for Bi and 1.1 Å for In", "hse06_gap_eV": 3.68, "r2scan_rvv10_gap_without_spin_orbit_coupling_eV": 3.42, "spin_orbit_coupling_included": true, "bare_ionisation_energy_eV": 6.65, "bare_electron_affinity_eV": 2.97}, "film": {"formula": "Cu2HgSiTe4", "space_group": "I-42m", "lattice_lengths_A": [6.121, 6.121, 11.793], "face": "(110)", "cells_in_the_ending": 1, "outer_planes_before_relaxing": "CuTe, HgSiTe₂ at 2.2 Å (the cut goes through a plane of Cu₂Te₂, and leaves it partly filled, with CuTe)", "on_the_relaxed_bare_face": "each element's outermost atom lies at a depth of 0.0 Å for Te, 1.2 Å for Cu, 2.1 Å for Si and 2.7 Å for Hg", "note": "The lattice lengths are the unstrained crystal's, and the bare levels the strained film's.", "hse06_gap_eV": 0.62, "r2scan_rvv10_gap_without_spin_orbit_coupling_eV": 0.3, "spin_orbit_coupling_included": true, "bare_ionisation_energy_eV": 5.33, "bare_electron_affinity_eV": 4.7}, "fit": "2 cells of Cu₂HgSiTe₄(110) on 2 of BiInO₃(010), with [1-10] along [001], in 99.4 Å² and 236 atoms; the film is strained by +1.3% and −3.9% in the plane and +0.6% along its normal", "values": {"valence_offset_eV": 1.47, "conduction_offset_eV": -1.59, "work_of_separation_J_per_m2": 0.67, "shortest_distance_across_A": 1.88, "interface_dipole_eV": 0.16, "alignment": "straddling (type I), with the lower conduction edge in Cu₂HgSiTe₄ and the higher valence edge in Cu₂HgSiTe₄"}, "standard_errors": {}, "definitions": {"valence_offset_eV": "The film's valence edge less the substrate's.", "conduction_offset_eV": "The film's conduction edge less the substrate's.", "work_of_separation_J_per_m2": "The energy to part the interface into two relaxed slabs, with the film still strained.", "shortest_distance_across_A": "The shortest distance between an atom of the substrate and one of the film.", "interface_dipole_eV": "How far joining raises the film's levels against the substrate's, from where a common vacuum level puts them."}, "search": ["the learned potential PET-MAD, with D3's dispersion, relaxed 32 placings, and has a work of separation of 0.68 J/m² for this one", "BiInO₃ ends, before relaxing and in one cell of its face, in O₂, O at 0.5 Å, Bi₂In₂ at 1.1 Å, O₂ at 1.9 Å", "Cu₂HgSiTe₄ ends, before relaxing and in one cell of its face, in CuTe, HgSiTe₂ at 2.2 Å (the cut goes through a plane of Cu₂Te₂, and leaves it partly filled, with CuTe)"], "other_endings": [], "bonding": "shortest distance across 1.88 Å (Cu–O, the film's atom first); contacts within 1.17 times their covalent radii and 0.7 Å of both atoms' shortest: Cu–O 2.0 per nm² at 1.88–1.92 Å, Te–In 2.0 per nm² at 2.91–2.98 Å", "structure": {"cell_A": [[0.0, 8.322, 0.0], [-11.943, 0.0, 0.0], [0.0, 0.0, 60.48]], "symbols": "O O O Bi In In Bi O O O O O O Bi In In Bi O O O O O O Bi In In Bi O O O O O O Bi In In Bi O O O O O O Bi In In Bi O O O O O O Bi In In Bi O O O O O O Bi In In Bi O O O O O O Bi In In Bi O O O O O O Bi In In Bi O O O O O O Bi In In Bi O O O O O O Bi In In Bi O O O O O O Bi In In Bi O O O O O O Bi In In Bi O O O O O O Bi In In Bi O O O Cu Te Hg Si Te Te Te Cu Cu Te Hg Si Te Te Te Cu Cu Te Hg Si Te Te Te Cu Cu Te Hg Si Te Te Te Cu Cu Te Hg Si Te Te Te Cu Cu Te Hg Si Te Te Te Cu Cu Te Hg Si Te Te Te Cu Cu Te Hg Si Te Te Te Cu Cu Te Hg Si Te Te Te Cu Cu Te Hg Si Te Te Te Cu Cu Te Hg Si Te Te Te Cu Cu Te Hg Si Te Te Te Cu", "substrate_atoms": 140, "positions_from_the_learned_potential_A": [[-1.45, 7.03, 7.18], [-1.73, 1.94, 7.33], [-0.2, 4.33, 7.7], [-2.39, 3.95, 7.89], [-5.82, 6.37, 8.25], [-11.84, 2.24, 8.3], [-2.91, 8.3, 7.85], [-5.51, 0.25, 8.88], [-3.81, 6.23, 8.84], [-4.05, 2.89, 9.11], [-1.35, 3.12, 9.77], [-0.85, 6.32, 10.15], [-2.57, 0.26, 10.03], [-0.3, 0.03, 10.92], [-2.99, 2.26, 10.84], [-2.94, 6.46, 10.78], [-5.57, 4.25, 10.9], [-3.3, 4.47, 11.54], [-4.98, 2.2, 11.75], [-4.67, 7.11, 11.94], [-1.76, 7.12, 12.56], [-2.01, 2.22, 12.76], [-0.28, 4.45, 13.01], [-2.64, 4.17, 13.65], [-5.97, 6.47, 13.66], [-0.0, 2.31, 13.66], [-3.34, 0.01, 13.66], [-5.69, 0.29, 14.3], [-3.97, 6.38, 14.55], [-4.21, 2.96, 14.75], [-1.23, 2.96, 15.37], [-0.98, 6.38, 15.57], [-2.71, 0.29, 15.82], [-0.35, 0.01, 16.46], [-2.99, 2.31, 16.46], [-2.98, 6.47, 16.47], [-5.62, 4.17, 16.47], [-3.26, 4.45, 17.11], [-4.99, 2.22, 17.36], [-4.74, 7.12, 17.56], [-1.76, 7.12, 18.18], [-2.01, 2.22, 18.38], [-0.28, 4.45, 18.63], [-2.64, 4.17, 19.27], [-5.97, 6.47, 19.27], [-0.0, 2.31, 19.28], [-3.34, 0.01, 19.28], [-5.69, 0.29, 19.92], [-3.97, 6.38, 20.17], [-4.21, 2.96, 20.37], [-1.26, 2.93, 21.0], [-0.97, 6.36, 21.19], [-2.65, 0.3, 21.41], [-0.38, 0.08, 22.03], [-3.02, 2.3, 22.12], [-2.98, 6.44, 22.06], [-5.67, 4.2, 22.04], [-3.35, 4.45, 22.82], [-5.06, 2.2, 22.81], [-4.62, 7.23, 23.19], [-1.88, 6.97, 23.82], [-2.15, 2.11, 24.05], [-0.38, 4.39, 24.19], [-2.95, 4.24, 24.98], [-6.13, 6.41, 24.9], [-0.15, 2.21, 24.84], [-3.51, 8.08, 25.01], [-5.66, 0.25, 25.26], [-4.15, 6.13, 25.64], [-4.48, 2.95, 25.91], [-7.42, 7.03, 7.18], [-7.71, 1.94, 7.33], [-6.17, 4.33, 7.7], [-8.36, 3.95, 7.89], [-11.79, 6.37, 8.25], [-5.86, 2.24, 8.3], [-8.88, 8.3, 7.85], [-11.48, 0.25, 8.88], [-9.78, 6.23, 8.84], [-10.03, 2.89, 9.11], [-7.32, 3.12, 9.77], [-6.82, 6.32, 10.15], [-8.54, 0.26, 10.03], [-6.27, 0.03, 10.92], [-8.96, 2.26, 10.84], [-8.91, 6.46, 10.78], [-11.54, 4.25, 10.9], [-9.27, 4.47, 11.54], [-10.95, 2.2, 11.75], [-10.65, 7.11, 11.94], [-7.73, 7.12, 12.56], [-7.98, 2.22, 12.76], [-6.25, 4.45, 13.01], [-8.61, 4.17, 13.65], [-11.94, 6.47, 13.66], [-5.97, 2.31, 13.66], [-9.31, 0.01, 13.66], [-11.67, 0.29, 14.3], [-9.94, 6.38, 14.55], [-10.19, 2.96, 14.75], [-7.2, 2.96, 15.37], [-6.95, 6.38, 15.57], [-8.68, 0.29, 15.82], [-6.32, 0.01, 16.46], [-8.96, 2.31, 16.46], [-8.96, 6.47, 16.47], [-11.59, 4.17, 16.47], [-9.24, 4.45, 17.11], [-10.96, 2.22, 17.36], [-10.71, 7.12, 17.56], [-7.73, 7.12, 18.18], [-7.98, 2.22, 18.38], [-6.25, 4.45, 18.63], [-8.61, 4.17, 19.27], [-11.94, 6.47, 19.27], [-5.97, 2.31, 19.28], [-9.31, 0.01, 19.28], [-11.67, 0.29, 19.92], [-9.94, 6.38, 20.17], [-10.19, 2.96, 20.37], [-7.25, 2.98, 20.99], [-6.95, 6.35, 21.19], [-8.65, 0.29, 21.4], [-6.35, 0.01, 22.11], [-8.99, 2.27, 22.08], [-8.94, 6.43, 22.1], [-11.64, 4.13, 22.07], [-9.31, 4.39, 22.85], [-11.06, 2.15, 22.85], [-10.57, 7.25, 23.19], [-7.77, 7.12, 23.76], [-8.02, 2.08, 24.02], [-6.36, 4.39, 24.14], [-8.86, 3.95, 24.97], [-0.06, 6.42, 24.65], [-6.0, 2.23, 24.7], [-9.54, 8.27, 25.05], [-11.72, 0.14, 25.25], [-10.2, 6.18, 25.71], [-10.22, 2.54, 25.66], [-2.52, 5.18, 52.44], [-0.97, 6.8, 53.3], [-5.39, 6.83, 50.42], [-5.75, 2.34, 51.17], [-4.16, 4.32, 50.87], [-3.92, 0.58, 51.32], [-1.28, 6.54, 49.08], [-8.91, 4.34, 48.98], [-2.71, 4.47, 48.78], [-7.41, 6.45, 48.59], [-5.78, 2.33, 46.66], [-5.75, 6.49, 46.66], [-4.12, 0.08, 46.66], [-4.11, 4.57, 46.66], [-7.32, 6.5, 44.67], [-2.79, 4.41, 44.48], [-8.77, 4.42, 44.49], [-1.36, 6.5, 44.3], [-5.78, 6.49, 42.3], [-5.75, 2.32, 42.31], [-4.12, 4.24, 42.31], [-4.11, 0.41, 42.3], [-1.35, 6.5, 40.31], [-8.76, 4.41, 40.13], [-8.77, 0.26, 40.13], [-7.33, 6.5, 39.94], [-5.78, 2.33, 37.95], [-5.75, 6.49, 37.95], [-4.12, 0.08, 37.95], [-4.11, 4.57, 37.95], [-7.32, 6.5, 35.96], [-2.79, 4.41, 35.77], [-8.77, 4.42, 35.77], [-1.36, 6.5, 35.59], [-5.78, 6.49, 33.59], [-5.75, 2.32, 33.6], [-4.12, 4.24, 33.6], [-4.11, 0.41, 33.59], [-1.39, 6.49, 31.62], [-8.71, 4.46, 31.45], [-2.93, 4.42, 31.32], [-7.31, 6.56, 31.26], [-5.29, 2.52, 29.76], [-5.79, 6.54, 29.23], [-4.0, 0.03, 29.06], [-3.97, 4.81, 29.02], [-7.5, 6.45, 27.45], [-4.02, 1.9, 27.4], [-8.49, 1.02, 52.44], [-6.94, 2.64, 53.3], [-11.36, 2.66, 50.42], [-11.72, 6.5, 51.17], [-10.13, 0.16, 50.87], [-9.89, 4.74, 51.32], [-7.25, 2.37, 49.08], [-2.94, 0.18, 48.98], [-8.69, 0.31, 48.78], [-1.44, 2.29, 48.59], [-11.75, 6.49, 46.66], [-11.73, 2.32, 46.66], [-10.09, 4.24, 46.66], [-10.08, 0.41, 46.66], [-1.35, 2.34, 44.67], [-8.76, 0.25, 44.48], [-2.8, 0.26, 44.49], [-7.33, 2.34, 44.3], [-11.75, 2.33, 42.3], [-11.73, 6.49, 42.31], [-10.09, 0.08, 42.31], [-10.08, 4.57, 42.3], [-7.32, 2.34, 40.31], [-2.79, 0.25, 40.13], [-2.8, 4.42, 40.13], [-1.36, 2.34, 39.94], [-11.75, 6.49, 37.95], [-11.73, 2.32, 37.95], [-10.09, 4.24, 37.95], [-10.08, 0.41, 37.95], [-1.35, 2.34, 35.96], [-8.76, 0.25, 35.77], [-2.8, 0.26, 35.77], [-7.33, 2.34, 35.59], [-11.75, 2.33, 33.59], [-11.73, 6.49, 33.6], [-10.09, 0.08, 33.6], [-10.08, 4.57, 33.59], [-7.34, 2.3, 31.61], [-2.84, 0.29, 31.36], [-8.93, 0.23, 31.29], [-1.39, 2.36, 31.31], [-11.31, 6.45, 29.74], [-11.8, 2.26, 29.31], [-9.93, 3.98, 29.25], [-10.05, 0.47, 28.98], [-1.46, 2.55, 27.47], [-10.1, 5.61, 27.47]], "relaxed_positions_A": [[-1.45, 7.03, 7.18], [-1.73, 1.94, 7.33], [-0.2, 4.33, 7.7], [-2.39, 3.95, 7.89], [-5.82, 6.37, 8.25], [-11.84, 2.24, 8.3], [-2.91, 8.3, 7.85], [-5.51, 0.25, 8.88], [-3.81, 6.23, 8.84], [-4.05, 2.89, 9.11], [-1.35, 3.12, 9.77], [-0.85, 6.32, 10.15], [-2.57, 0.26, 10.03], [-0.3, 0.03, 10.92], [-2.99, 2.26, 10.84], [-2.94, 6.46, 10.78], [-5.57, 4.25, 10.9], [-3.3, 4.47, 11.54], [-4.98, 2.2, 11.75], [-4.67, 7.11, 11.94], [-1.76, 7.12, 12.56], [-2.01, 2.22, 12.76], [-0.28, 4.45, 13.01], [-2.64, 4.17, 13.65], [-5.97, 6.47, 13.66], [-0.0, 2.31, 13.66], [-3.34, 0.01, 13.66], [-5.69, 0.29, 14.3], [-3.97, 6.38, 14.55], [-4.21, 2.96, 14.75], [-1.23, 2.96, 15.37], [-0.98, 6.38, 15.57], [-2.71, 0.29, 15.82], [-0.35, 0.01, 16.46], [-2.99, 2.31, 16.46], [-2.98, 6.47, 16.47], [-5.62, 4.17, 16.47], [-3.26, 4.45, 17.11], [-4.99, 2.22, 17.36], [-4.74, 7.12, 17.56], [-1.76, 7.12, 18.18], [-2.01, 2.22, 18.38], [-0.28, 4.45, 18.63], [-2.64, 4.17, 19.27], [-5.97, 6.47, 19.27], [-0.0, 2.31, 19.28], [-3.34, 0.01, 19.28], [-5.69, 0.29, 19.92], [-3.97, 6.38, 20.17], [-4.21, 2.96, 20.37], [-1.27, 2.94, 20.99], [-0.97, 6.37, 21.19], [-2.65, 0.3, 21.4], [-0.38, 0.08, 22.02], [-3.03, 2.3, 22.12], [-2.98, 6.44, 22.06], [-5.68, 4.2, 22.05], [-3.36, 4.45, 22.83], [-5.06, 2.2, 22.82], [-4.62, 7.24, 23.18], [-1.88, 6.96, 23.82], [-2.15, 2.12, 24.03], [-0.36, 4.38, 24.19], [-2.97, 4.25, 24.97], [-6.13, 6.41, 24.87], [-0.16, 2.21, 24.81], [-3.52, 8.09, 25.01], [-5.66, 0.24, 25.27], [-4.15, 6.13, 25.62], [-4.47, 2.96, 25.89], [-7.42, 7.03, 7.18], [-7.71, 1.94, 7.33], [-6.17, 4.33, 7.7], [-8.36, 3.95, 7.89], [-11.79, 6.37, 8.25], [-5.86, 2.24, 8.3], [-8.88, 8.3, 7.85], [-11.48, 0.25, 8.88], [-9.78, 6.23, 8.84], [-10.03, 2.89, 9.11], [-7.32, 3.12, 9.77], [-6.82, 6.32, 10.15], [-8.54, 0.26, 10.03], [-6.27, 0.03, 10.92], [-8.96, 2.26, 10.84], [-8.91, 6.46, 10.78], [-11.54, 4.25, 10.9], [-9.27, 4.47, 11.54], [-10.95, 2.2, 11.75], [-10.65, 7.11, 11.94], [-7.73, 7.12, 12.56], [-7.98, 2.22, 12.76], [-6.25, 4.45, 13.01], [-8.61, 4.17, 13.65], [-11.94, 6.47, 13.66], [-5.97, 2.31, 13.66], [-9.31, 0.01, 13.66], [-11.67, 0.29, 14.3], [-9.94, 6.38, 14.55], [-10.19, 2.96, 14.75], [-7.2, 2.96, 15.37], [-6.95, 6.38, 15.57], [-8.68, 0.29, 15.82], [-6.32, 0.01, 16.46], [-8.96, 2.31, 16.46], [-8.96, 6.47, 16.47], [-11.59, 4.17, 16.47], [-9.24, 4.45, 17.11], [-10.96, 2.22, 17.36], [-10.71, 7.12, 17.56], [-7.73, 7.12, 18.18], [-7.98, 2.22, 18.38], [-6.25, 4.45, 18.63], [-8.61, 4.17, 19.27], [-11.94, 6.47, 19.27], [-5.97, 2.31, 19.28], [-9.31, 0.01, 19.28], [-11.67, 0.29, 19.92], [-9.94, 6.38, 20.17], [-10.19, 2.96, 20.37], [-7.26, 2.97, 20.99], [-6.95, 6.36, 21.18], [-8.66, 0.29, 21.4], [-6.35, 0.02, 22.1], [-9.0, 2.27, 22.08], [-8.94, 6.43, 22.1], [-11.64, 4.13, 22.07], [-9.32, 4.39, 22.85], [-11.06, 2.15, 22.84], [-10.58, 7.24, 23.2], [-7.78, 7.12, 23.76], [-8.01, 2.11, 24.02], [-6.35, 4.39, 24.14], [-8.88, 3.96, 24.96], [-0.06, 6.41, 24.66], [-6.0, 2.23, 24.71], [-9.56, 8.26, 25.04], [-11.73, 0.14, 25.26], [-10.21, 6.19, 25.74], [-10.23, 2.55, 25.64], [-2.5, 5.18, 52.45], [-0.94, 6.8, 53.3], [-5.37, 6.82, 50.43], [-5.72, 2.34, 51.18], [-4.14, 4.32, 50.87], [-3.9, 0.57, 51.33], [-1.26, 6.53, 49.08], [-8.89, 4.34, 48.99], [-2.69, 4.47, 48.79], [-7.39, 6.45, 48.59], [-5.75, 2.33, 46.66], [-5.73, 6.48, 46.67], [-4.1, 0.08, 46.67], [-4.09, 4.57, 46.67], [-7.3, 6.49, 44.67], [-2.77, 4.41, 44.49], [-8.75, 4.41, 44.49], [-1.34, 6.5, 44.3], [-5.75, 6.49, 42.31], [-5.73, 2.32, 42.31], [-4.1, 4.24, 42.31], [-4.09, 0.41, 42.31], [-1.33, 6.49, 40.32], [-8.74, 4.41, 40.13], [-8.75, 0.25, 40.14], [-7.31, 6.5, 39.95], [-5.75, 2.33, 37.95], [-5.73, 6.48, 37.96], [-4.1, 0.08, 37.96], [-4.09, 4.57, 37.96], [-7.3, 6.49, 35.96], [-2.77, 4.41, 35.78], [-8.75, 4.41, 35.78], [-1.34, 6.5, 35.59], [-5.75, 6.49, 33.6], [-5.73, 2.32, 33.6], [-4.1, 4.24, 33.6], [-4.09, 0.41, 33.6], [-1.4, 6.48, 31.63], [-8.74, 4.44, 31.43], [-2.9, 4.4, 31.34], [-7.33, 6.54, 31.31], [-5.39, 2.44, 29.71], [-5.78, 6.54, 29.29], [-3.96, 0.02, 29.03], [-3.99, 4.77, 29.08], [-7.45, 6.44, 27.47], [-3.95, 2.12, 27.54], [-8.47, 1.02, 52.45], [-6.92, 2.64, 53.3], [-11.34, 2.66, 50.43], [-11.7, 6.5, 51.18], [-10.11, 0.16, 50.87], [-9.87, 4.73, 51.33], [-7.23, 2.37, 49.08], [-2.92, 0.18, 48.99], [-8.66, 0.3, 48.79], [-1.41, 2.29, 48.59], [-11.73, 6.49, 46.66], [-11.71, 2.32, 46.67], [-10.07, 4.24, 46.67], [-10.06, 0.41, 46.67], [-1.33, 2.33, 44.67], [-8.74, 0.25, 44.49], [-2.78, 0.25, 44.49], [-7.31, 2.33, 44.3], [-11.73, 2.33, 42.31], [-11.71, 6.48, 42.31], [-10.07, 0.08, 42.31], [-10.06, 4.57, 42.31], [-7.3, 2.33, 40.32], [-2.77, 0.25, 40.13], [-2.78, 4.41, 40.14], [-1.34, 2.33, 39.95], [-11.73, 6.49, 37.95], [-11.71, 2.32, 37.96], [-10.07, 4.24, 37.96], [-10.06, 0.41, 37.96], [-1.33, 2.33, 35.96], [-8.74, 0.25, 35.78], [-2.78, 0.25, 35.78], [-7.31, 2.33, 35.59], [-11.73, 2.33, 33.6], [-11.71, 6.48, 33.6], [-10.07, 0.08, 33.6], [-10.06, 4.57, 33.6], [-7.35, 2.3, 31.63], [-2.86, 0.27, 31.34], [-8.9, 0.22, 31.31], [-1.4, 2.34, 31.34], [-11.38, 6.41, 29.72], [-11.79, 2.27, 29.35], [-9.89, 3.97, 29.21], [-10.05, 0.45, 29.03], [-1.41, 2.61, 27.48], [-10.03, 5.81, 27.58]], "largest_force_eV_per_A": 0.034}, "notes_on_the_results": {"warnings": ["Cu₂HgSiTe₄'s bare levels, and so the dipole, are those of its partly filled plane, and may be far from a real surface's. So may the line-up, where the crystals hardly bond.", "The joined cell has rearranged, moving an atom of Cu in Cu₂HgSiTe₄ by 2.3 Å, and another search could end elsewhere.", "Alone, the slab of Cu₂HgSiTe₄ has rearranged, moving an atom of Cu by 2.5 Å. Its bare levels are that slab's, and the work is measured against it.", "The comparison with measurements had no search of the whole zone, and took every spin–orbit shift from r²SCAN, so it doesn't test how the edges of BiInO₃ and Cu₂HgSiTe₄ are found here."]}, "run_times": ["structure search with the learned potential PET-MAD and D3 (236 atoms): 716 s on 16 vCPUs (AMD EPYC).", "r²SCAN+rVV10 potentials and edges of a bulk crystal in our DFT code, 2 runs (8 to 20 atoms): 10 s each on 16 vCPUs (AMD EPYC).", "HSE06 band edges of a bulk crystal in our DFT code (20 atoms): 13 s on 60 vCPUs (AMD EPYC).", "HSE06 band edges of a bulk crystal in our DFT code (8 atoms): 24 s on 16 vCPUs (AMD EPYC).", "r²SCAN+rVV10 relaxation of a slab in our DFT code, 3 runs (96 to 236 atoms): 164 to 1,449 s each on 16 vCPUs (Intel Xeon).", "r²SCAN+rVV10 single point of a slab in our DFT code (236 atoms): 633 s on 60 vCPUs (Intel Xeon).", "r²SCAN+rVV10 single point of a slab in our DFT code, 2 runs (96 to 140 atoms): 110 to 212 s each on 16 vCPUs (Intel Xeon).", "HSE06 band edges of BiInO₃, at listed points and over the zone, in our DFT code (20 atoms): 39 s on 16 vCPUs (Intel Xeon).", "HSE06 band edges of BiInO₃ over the zone, without and with spin–orbit coupling, each started from r²SCAN, in our DFT code (20 atoms): 426 s on 16 vCPUs (Intel Xeon).", "HSE06 band edges of Cu₂HgSiTe₄, at listed points and over the zone, in our DFT code (8 atoms): 18 s on 16 vCPUs (Intel Xeon).", "HSE06 band edges of Cu₂HgSiTe₄ over the zone, without and with spin–orbit coupling, each started from r²SCAN, in our DFT code (8 atoms): 252 s on 16 vCPUs (Intel Xeon)."]}